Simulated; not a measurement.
{"formula": "Cs3TcN3", "space_group": "C2/m", "property": "Bader charges", "method": {"name": "r²SCAN+rVV10, with Bader's analysis of the density", "program": "our DFT code", "known_error": "In our tests on over 100 crystals, our DFT code's and VASP's mean charges of an element differed by 0.01 e in the median, and by about 0.3 e at most, in perchlorates, where our DFT code's match a calculation with all the electrons."}, "notes": ["A Bader charge is not an oxidation state: in a salt it's usually smaller, and in an alloy it also counts how the atoms share the space.", "Our own script averages the atoms' charges, and gives any maximum of the density on a bond between two like atoms of a non-metal or metalloid to those atoms."], "caution": "The crystal's structure or ground state is in some doubt; see the notes after the results.", "values": {"mean_charges_e": {"Cs": 0.76, "Tc": 1.64, "N": -1.31}, "mean_basin_volumes_Å3": {"Cs": 33.5, "Tc": 14.1, "N": 18.5}}, "structure": {"cell": {"a": 8.061, "b": 12.438, "c": 7.009, "beta": 104.36}, "sites": [["Cs", "4g", 0, 0.1764, 0], ["Cs", "4h", 0, 0.2701, 0.5], ["Cs", "4i", 0.3761, 0, 0.1673], ["Tc", "4i", 0.1551, 0, 0.6321], ["N", "4i", 0.0798, 0, 0.3383], ["N", "8j", 0.2348, 0.3829, 0.2612]], "relaxed_in": "r²SCAN+rVV10", "starting_structure": "a guess, made by putting other elements into another crystal's structure, and relaxing or resizing it with learned potentials"}, "ground_state": {"method": "r²SCAN+rVV10", "program": "our DFT code", "energy_above_hull_meV_per_atom": 0, "magnetic_order": "none"}, "notes_on_the_results": {"notes": ["The remaining notes are on the crystal's structure and ground state.", "At its size, the gap in r²SCAN+rVV10 is typically 20 to 40% too narrow, by our tests, and can be under half the real one."]}, "run_times": {"this_property": ["Our DFT code, r²SCAN+rVV10 single point with Bader charges (14 atoms, 128 k-points): 21 s on 16 vCPUs (Intel Xeon)."]}}